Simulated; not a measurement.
{"formula": "YPdF7", "space_group": "P2_1/c", "property": "Bader charges", "method": {"name": "r²SCAN, with Bader's analysis of the density", "program": "our DFT code", "known_error": "In our tests on over 100 crystals, our DFT code's and VASP's mean charges of an element differed by 0.01 e in the median, and by about 0.3 e at most, in perchlorates, where our DFT code's match a calculation with all the electrons."}, "notes": ["Sites are numbered by element in the order of the structure's list, and are given only where an element's atoms differ by 0.05 e or more.", "A Bader charge is not an oxidation state: in a salt it's usually smaller, and in an alloy it also counts how the atoms share the space.", "Our own script averages the atoms' charges, and gives any maximum of the density on a bond between two like atoms of a non-metal or metalloid to those atoms.", "The remaining notes are on the crystal's structure and ground state.", "In our tests on compounds of Rh, Ir, Pd, Pt or Au with oxygen or a halogen, the gap in r²SCAN was typically 30 to 50% narrower than HSE06's, which may itself be too wide."], "values": {"mean_charges_e": {"Y": 2.45, "Pd": 1.97, "F": -0.63}, "charges_of_unlike_sites_e": {"F1": -0.59, "F2": -0.79, "F3": -0.62, "F4": -0.6, "F5": -0.61, "F6": -0.59, "F7": -0.62}, "mean_basin_volumes_Å3": {"Y": 11.8, "Pd": 10.3, "F": 14.0}}, "structure": {"cell": {"a": 8.732, "b": 5.404, "c": 11.793, "beta": 117.67}, "sites": [["Y", "4e", 0.1871, 0.2371, 0.264], ["Pd", "4e", 0.272, 0.7412, 0.0427], ["F", "4e", 0.0259, 0.7471, 0.9517], ["F", "4e", 0.0345, 0.5983, 0.7307], ["F", "4e", 0.2563, 0.5581, 0.1759], ["F", "4e", 0.277, 0.0378, 0.1323], ["F", "4e", 0.2746, 0.0626, 0.4601], ["F", "4e", 0.2945, 0.5703, 0.4144], ["F", "4e", 0.4813, 0.2231, 0.3615]], "relaxed_in": "r²SCAN", "starting_structure": "a guess, made by putting other elements into another crystal's structure, and relaxing or resizing it with learned potentials"}, "ground_state": {"method": "r²SCAN", "program": "our DFT code", "energy_above_hull_meV_per_atom": 0, "magnetic_order": "none"}, "notes_on_the_results": {"notes": ["The basins leave out 3% of the cell, where the density is under 0.001 electrons per bohr³."]}, "run_times": {"this_property": ["Our DFT code, r²SCAN single point with Bader charges (36 atoms, 96 k-points): 31 s on 16 vCPUs (AMD EPYC)."]}}